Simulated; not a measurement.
{"formula": "Ba4AcIr3O12", "space_group": "C2/m", "property": "magnetic ordering temperature, exchange couplings and magnons", "method": {"name": "r²SCAN fit to collinear orders' energies, with a classical Monte Carlo", "program": "The DFT code and UppASD 6.0.2", "known_error": "On insulators in our tests, it came within a quarter of the measured ordering temperature for 8 of 17, and was mostly too high."}, "notes": ["These values belong to the calculated collinear order, which may well not be the real one, and another order would have others.", "The couplings are from the energies of collinear orders, with the relaxed crystal held. 19 runs were made, in cells of up to 40 atoms. The k-meshes have 30 to 64 points.", "The model leaves out anisotropy, which can hold a collinear order against a small gain.", "The Curie–Weiss temperature is much rougher than an ordering temperature, and can have the wrong sign where couplings compete.", "A coupling's neighbours are the number of such pairs that an atom of its first site has, on average.", "With the same couplings, quantum spins S would have mean-field and Curie–Weiss temperatures (S + 1)/S times as large as these classical ones.", "An element's sites are numbered as they come in the structure.", "The values leave out spin–orbit coupling.", "The remaining notes are on the crystal's structure and ground state.", "The magnetic orders were compared without spin–orbit coupling, which is strong on Ir, and can change which is lowest.", "r²SCAN can choose the wrong magnetic order, or give one to a crystal that really has none."], "caution": "Some of these results are doubtful; see the notes after them.", "structure": {"cell": {"a": 10.222, "b": 6.006, "c": 10.959, "beta": 110.7}, "sites": [["Ba", "4i", 0.1304, 0, 0.3917], ["Ba", "4i", 0.2667, 0, 0.823], ["Ac", "2a", 0, 0, 0], ["Ir", "2d", 0, 0.5, 0.5], ["Ir", "4i", 0.4346, 0, 0.2541], ["O", "4i", 0.2519, 0, 0.1236], ["O", "4i", 0.3728, 0, 0.6051], ["O", "8j", 0.0064, 0.2636, 0.8371], ["O", "8j", 0.1121, 0.264, 0.6282]], "relaxed_in": "r²SCAN", "starting_structure": "a guess, made by putting other elements into another crystal's structure, and relaxing or resizing it with learned potentials"}, "values": {"neel_temperature_K": null, "mean_field_temperature_K": null, "curie_weiss_temperature_K": -27, "model_keeps_the_order": false, "magnon_bandwidth_meV": null, "mean_spins_with_what_they_induce_μB": {"Ir2": 1.0}, "chief_couplings": [{"pair": "Ir2–Ir2", "distance_Å": 5.07, "neighbours": 1, "spins": "opposed", "J_meV": -12.3}, {"pair": "Ir2–Ir2", "distance_Å": 5.93, "neighbours": 4, "spins": "parallel", "J_meV": 0.7}, {"pair": "Ir2–Ir2", "distance_Å": 6.01, "neighbours": 2, "spins": "parallel", "J_meV": 0.27}, {"pair": "Ir2–Ir2", "distance_Å": 6.17, "neighbours": 1, "spins": "opposed", "J_meV": -0.8}, {"pair": "Ir2–Ir2", "distance_Å": 6.28, "neighbours": 2, "spins": "opposed", "J_meV": 1.1}, {"pair": "Ir2–Ir2", "distance_Å": 7.42, "neighbours": 2, "spins": "opposed", "J_meV": -0.14}, {"pair": "Ir2–Ir2", "distance_Å": 7.86, "neighbours": 2, "spins": "opposed", "J_meV": -0.11}, {"pair": "Ir2–Ir2", "distance_Å": 8.61, "neighbours": 2, "spins": "opposed", "J_meV": 0.6}]}, "ground_state": {"method": "r²SCAN", "program": "dft", "energy_above_hull_meV_per_atom": 1, "magnetic_order": "antiferromagnetic"}, "notes_on_the_results": {"notes": ["They are fitted to E = −Σ J e·e over pairs of unit vectors, so a positive J favours parallel spins. There are 8 couplings, out to 8.6 Å, which take in those of longer bonds. The fit has no separate term for one bond within that reach, at 8.17 Å, so its coupling is either missing or taken in by others. The fit misses the energies by 0.16 meV per spin, where those energies span 17 meV per spin. One of the orders lies 2.4 meV per spin below the calculated order.", "All of one atom's couplings add up to: Ir2 +13.7 meV. In such a sum each counts as positive where it favours this order. In the model, parallel spins lie 10 meV per spin above this order, with the structure held.", "Cooled in UppASD, the model ends in another collinear order, 2.6 meV per spin below this order. That gain is 27.3% of the cooled state's energy. In that state the Ir2–Ir2 pairs at 6.28 Å that are opposed in this order have a mean cosine of +1.00, and the Ir2–Ir2 pairs at 8.61 Å that are opposed in this order have a mean cosine of +1.00.", "In a classical Monte Carlo (UppASD) the cooled state orders at 35 K, against 73 K in mean field. Since that state isn't the collinear order that was calculated, neither of its temperatures is given as a value.", "The remaining notes are on the crystal's structure and ground state.", "Without a U, the gap in r²SCAN of a compound with moments on an open d shell can be several times too narrow."]}, "run_times": {"this_property": ["r²SCAN single point, 24 runs (spin-polarised): from 24 s (20 atoms, 64 k-points) to 3.2 min (40 atoms, 30 k-points) on 16 vCPUs (Intel Xeon), summing to 32 min.", "UppASD, classical Heisenberg Monte Carlo temperature scan with the model's ground state (2 spins and 16 couplings per cell, supercells of some thousands of spins): 37 s on 16 vCPUs (AMD EPYC).", "Together these used 8.7 vCPU-hours."]}}